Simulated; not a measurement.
{"material": "C2/c Cu₆Sn₅(100) on Fd-3m ZnAl₂S₄(110)", "family": "metals on semiconductors and insulators", "design": {"substrate": "ZnAl2S4", "film": "Cu6Sn5", "fit": 1}, "method": "One abrupt interface between two stoichiometric slabs in vacuum, at 0 K, with the film strained to the substrate. Indices are on the axes of each space group's standard setting. Each crystal was relaxed beforehand in r²SCAN+rVV10 in VASP. The learned potential PET-MAD ranked its faces and endings, and with D3 chose the arrangement, and but for magnetic metals and some other magnets set the film's thinning and inner displacements and each slab's far face, which DFT holds as they are. r²SCAN+rVV10 in our DFT code (PAW, 480 eV, dipole correction) relaxed up to 6 Å on each side of the interface, and the same atoms of each slab alone, for up to three pairs of endings. The values are those of the pair with the highest work of separation less the cost of its two cuts, which is the potential's less what the bare slabs gain in DFT. Band edges are those of the unstrained bulk crystals in HSE06, plus any spin–orbit shift from r²SCAN in VASP, lined up by the atoms' potentials in each slab's middle, and followed to the interface along any field there.", "check_against_measurements": {"summary": "The barriers were compared with published measurements on 249 pairs, whatever face was measured and with a pair's two barriers related by its measured gap, and were 0.45 eV off for electrons and 0.53 for holes (root mean square), with the largest misses on wide gaps. Their differences between two substrates under one metal beat predicting none, though for electrons only narrowly without the gaps of over 5 eV, but those between two metals on one substrate didn't: they were 0.44 eV off against 0.38, though 70% of those measured at 0.2 eV or more had the right sign. The works were compared with those of 62 pairs, mostly from liquid drops on ceramics or glass and then raised by 28% (the median by which the solid metals' calculated surface energies exceed their liquids' measured surface tensions), and were 0.76 J/m² too high on average, most of all on nitrides, SiC and diamond, and their differences were worse than predicting none (1.04 against 0.54 J/m²). The dipole is unchecked. Where two metals' barriers were calculated to differ by 0.65 eV or more, the measured difference was typically a third of that, so a ranking of metals is the calculation's, and may not hold in real contacts. The 25 electron barriers that were calculated at 0.6 eV or less, with 1.5 eV or more for holes, were 0.5 eV too low on average. About a fifth of the library was added after this comparison: most of its magnets, ordered alloys and semimetals, every crystal of over 24 atoms, and those with Pr, Nd or a noble gas. Eleven electron barriers with those metals, seven of them Cr's, were then 0.77 eV off, or 0.43 without Cr on BN, which was 2.2 eV too low. Three more were stopped unfinished.", "properties": {"electron barrier": {"bar": "missed, with an error in a change of substrate of 0.63 eV, against a bar of 0.40 and 1.31 for predicting no change", "least_change_taken_as_resolved": "0.65 eV"}, "hole barrier": {"bar": "missed, with an error in a change of substrate of 0.80 eV, against a bar of 0.40 and 1.71 for predicting no change", "least_change_taken_as_resolved": "0.8 eV"}}, "failed": {"a barrier's change between two metals on one substrate": "an error of 0.44 eV, against a bar of 0.40 and 0.38 for predicting no change", "work of separation": "an error in a change of 1.04 J/m², against a bar of 0.45 and 0.54 for predicting no change"}}, "known_limit": "Against measurements of liquid metals on crystals with a gap, this method's works of separation did worse than predicting no change. They are those of ideal, clean faces, and can be many times the measured ones, above all on diamond, SiC and nitrides. Our DFT code often warns that a k-mesh, which is shifted off Γ, lacks the crystal's symmetry. For 107 bulk crystals with that warning, the HSE06 gaps were within 0.1 eV of VASP's. Its effect on the slabs is untested.", "warnings": ["Nothing tests how far the two crystals would react in time, or whether this interface could be grown. Other faces, endings or oxygen contents can give very different values."], "caution": "Some of these results are doubtful; see the notes after them.", "substrate": {"formula": "ZnAl2S4", "space_group": "Fd-3m", "lattice_lengths_A": [9.982, 9.982, 9.982], "face": "(110)", "cells_in_the_ending": 1, "outer_planes_before_relaxing": "AlS₂, Zn₂Al₂S₄ at 1.9 Å (the cut goes through a plane of Al₂S₄, and leaves it partly filled, with AlS₂)", "on_the_relaxed_bare_face": "each element's outermost atom lies at a depth of 0.0 Å for S, 0.8 Å for Al and 1.8 Å for Zn", "hse06_gap_eV": 3.41, "r2scan_rvv10_gap_without_spin_orbit_coupling_eV": 2.87, "spin_orbit_coupling_included": true, "bare_ionisation_energy_eV": 7.51, "bare_electron_affinity_eV": 4.1}, "film": {"formula": "Cu6Sn5", "space_group": "C2/c", "lattice_lengths_A": [10.944, 7.237, 9.824], "face": "(100)", "cells_in_the_ending": 1, "outer_planes_before_relaxing": "Cu₂Sn₂, Cu₄Sn₂ at 1.2 Å, Cu₂Sn₂ at 2.3 Å", "on_the_relaxed_bare_face": "each element's outermost atom lies at a depth of 0.0 Å for Sn and 0.4 Å for Cu", "note": "The lattice lengths are the unstrained crystal's, and the bare levels the strained film's.", "bare_work_function_eV": 4.54}, "fit": "1 cell of Cu₆Sn₅(100) on 1 of ZnAl₂S₄(110), with [010] along [1-10], in 70.5 Å² and 150 atoms; the film is strained by +1.6% and −2.5% in the plane and +0.6% along its normal", "values": {"electron_barrier_eV": 1.18, "hole_barrier_eV": 2.23, "work_of_separation_J_per_m2": 0.88, "shortest_distance_across_A": 2.27, "interface_dipole_eV": -0.74}, "standard_errors": {"work_of_separation_J_per_m2": 0.02, "electron_barrier_eV": 0.1, "hole_barrier_eV": 0.1, "interface_dipole_eV": 0.08}, "definitions": {"electron_barrier_eV": "The substrate's conduction edge less the Fermi level.", "hole_barrier_eV": "The Fermi level less the substrate's valence edge.", "work_of_separation_J_per_m2": "The energy to part the interface into two relaxed slabs, with the film still strained.", "shortest_distance_across_A": "The shortest distance between an atom of the substrate and one of the film.", "interface_dipole_eV": "How far joining raises the film's levels against the substrate's, from where a common vacuum level puts them.", "standard_errors": "Rough allowances for tied endings, a field in a slab, charge in r²SCAN's bands or a semimetal's gap on the k-mesh. They aren't statistical, and leave out the method's own error."}, "search": ["the learned potential PET-MAD, with D3's dispersion, relaxed 48 placings of 3 pairs of endings, and has a work of separation of 1.01 J/m² for this one", "ZnAl₂S₄ ends, before relaxing and in one cell of its face, in AlS₂, Zn₂Al₂S₄ at 1.9 Å (the cut goes through a plane of Al₂S₄, and leaves it partly filled, with AlS₂)", "Cu₆Sn₅ ends, before relaxing and in one cell of its face, in Cu₂Sn₂, Cu₄Sn₂ at 1.2 Å, Cu₂Sn₂ at 2.3 Å"], "other_endings": ["in the same DFT with Cu₆Sn₅ ending in Cu₂Sn₂, Cu₂Sn₂ at 1.1 Å, Cu₂Sn₂ at 2.2 Å, which ranks 0.01 J/m² behind: electron barrier 0.99 eV, hole barrier 2.42 eV, dipole −0.59 eV and work of separation 0.87 J/m², with a bare work function of 4.50 eV for Cu₆Sn₅ and Cu–S nearest across (its joined cell's furthest atom, of Sn, moved 1.20 Å)", "in the same DFT with Cu₆Sn₅ ending in Cu₂Sn₂, Cu₂Sn₂ at 1.2 Å, Cu₄Sn₂ at 2.3 Å, which ranks 0.03 J/m² behind: electron barrier 1.11 eV, hole barrier 2.30 eV, dipole −0.60 eV and work of separation 0.84 J/m², with a bare work function of 4.61 eV for Cu₆Sn₅ and Cu–S nearest across (its joined cell's furthest atom, of Sn, moved 0.58 Å)", "another pair of endings ties with the first, in this ranking or in the potential's alone, so its values could have come first"], "bonding": "shortest distance across 2.27 Å (Cu–S, the film's atom first); contacts within 1.17 times their covalent radii and 0.7 Å of both atoms' shortest: Cu–S 4.3 per nm² at 2.27–2.47 Å, Cu–Al 2.8 per nm² at 2.45–2.87 Å, Sn–S 1.4 per nm² at 2.63 Å, Sn–Zn 1.4 per nm² at 2.68 Å", "structure": {"cell_A": [[7.058, 0.0, 0.0], [0.0, 9.982, 0.0], [0.0, 0.0, 51.2]], "symbols": "S Al S Zn Zn Al Al S S S S S S Al Al S S Zn Zn Al Al S S S S S S Al Al S S Zn Zn Al Al S S S S S S Al Al S S Zn Zn Al Al S S S S S S Al Al S S Zn Zn Al Al S S S S S S Al Al S S Zn Zn Al Al S S S S S Al S Cu Cu Sn Sn Sn Sn Cu Cu Sn Sn Cu Cu Cu Cu Cu Cu Sn Sn Cu Cu Sn Sn Cu Cu Sn Sn Sn Sn Cu Cu Sn Sn Cu Cu Cu Cu Cu Cu Sn Sn Cu Cu Sn Sn Cu Cu Sn Sn Sn Sn Cu Cu Sn Sn Cu Cu Cu Cu Cu Cu Sn Sn Cu Cu Sn Sn", "substrate_atoms": 84, "positions_from_the_learned_potential_A": [[7.06, 0.9, 6.86], [7.05, 8.89, 7.65], [7.05, 6.54, 7.34], [7.06, 2.34, 8.67], [3.53, 9.71, 9.51], [5.54, 6.06, 9.15], [1.51, 6.06, 9.15], [1.7, 8.53, 9.13], [1.84, 3.85, 8.85], [5.36, 8.53, 9.13], [5.21, 3.85, 8.85], [7.06, 6.34, 10.86], [3.53, 6.12, 10.48], [3.53, 3.75, 10.47], [7.06, 8.76, 10.89], [7.06, 1.15, 10.85], [3.53, 1.41, 10.89], [3.53, 7.4, 12.47], [7.06, 4.83, 12.66], [1.75, 1.3, 12.52], [5.31, 1.3, 12.52], [5.12, 3.66, 12.48], [5.38, 8.84, 12.56], [1.93, 3.66, 12.48], [1.67, 8.83, 12.56], [3.53, 1.34, 14.16], [7.06, 1.16, 14.16], [0.0, 8.73, 14.29], [3.53, 3.74, 14.29], [3.53, 6.15, 14.42], [7.06, 6.33, 14.42], [7.06, 2.5, 16.05], [3.53, 0.0, 16.05], [5.29, 6.24, 16.05], [1.76, 6.24, 16.05], [1.63, 8.64, 16.05], [1.89, 3.84, 16.05], [5.42, 8.64, 16.05], [5.16, 3.84, 16.05], [0.0, 6.33, 17.69], [3.53, 6.15, 17.69], [3.53, 3.74, 17.82], [0.0, 8.73, 17.82], [7.06, 1.16, 17.95], [3.53, 1.34, 17.95], [3.53, 7.49, 19.58], [0.0, 4.99, 19.58], [1.76, 1.25, 19.58], [5.29, 1.25, 19.58], [5.16, 3.65, 19.58], [5.42, 8.83, 19.58], [1.89, 3.65, 19.58], [1.63, 8.83, 19.58], [3.53, 1.34, 21.22], [0.0, 1.16, 21.22], [0.0, 8.73, 21.34], [3.53, 3.74, 21.34], [3.53, 6.15, 21.47], [0.0, 6.33, 21.47], [7.05, 2.48, 23.11], [3.54, 9.88, 23.0], [5.3, 6.25, 23.11], [1.77, 6.26, 23.1], [1.62, 8.64, 23.13], [1.87, 3.85, 23.09], [5.46, 8.64, 23.17], [5.17, 3.84, 23.09], [0.02, 6.32, 24.79], [3.55, 6.16, 24.73], [3.51, 3.76, 24.8], [0.07, 8.69, 25.01], [0.01, 1.13, 25.03], [3.47, 1.33, 24.86], [3.56, 7.68, 26.5], [0.03, 5.04, 26.72], [1.83, 1.14, 26.57], [5.18, 1.18, 26.41], [5.24, 3.57, 26.49], [5.51, 8.88, 26.8], [1.86, 3.62, 26.59], [1.63, 8.83, 26.75], [3.58, 1.36, 28.15], [3.61, 3.79, 28.13], [3.56, 6.18, 28.29], [5.97, 7.84, 44.25], [6.69, 2.85, 44.25], [5.3, 0.47, 44.34], [0.31, 5.47, 44.34], [3.56, 7.09, 43.61], [2.04, 2.1, 43.61], [2.95, 9.64, 43.23], [2.67, 4.65, 43.23], [5.19, 3.9, 42.47], [0.42, 8.9, 42.48], [6.06, 6.51, 42.18], [6.61, 1.52, 42.18], [2.74, 8.23, 41.2], [2.87, 3.24, 41.2], [1.72, 0.82, 41.14], [3.9, 5.81, 41.14], [4.29, 0.78, 41.25], [1.32, 5.77, 41.25], [6.55, 0.18, 40.02], [6.12, 5.17, 40.02], [0.43, 2.87, 40.04], [5.19, 7.86, 40.04], [2.79, 6.89, 39.09], [2.83, 1.89, 39.09], [1.74, 9.35, 38.88], [3.87, 4.36, 38.87], [0.35, 6.4, 38.06], [5.27, 1.41, 38.06], [6.36, 8.86, 37.85], [6.32, 3.87, 37.85], [1.69, 2.94, 36.91], [3.92, 7.93, 36.91], [2.63, 5.6, 36.86], [2.98, 0.61, 36.86], [6.34, 7.46, 35.75], [6.34, 2.47, 35.75], [5.18, 9.95, 35.75], [0.44, 4.96, 35.75], [0.68, 9.95, 35.75], [4.94, 4.96, 35.75], [2.98, 9.31, 34.63], [2.63, 4.32, 34.63], [3.92, 1.99, 34.59], [1.69, 6.98, 34.59], [6.33, 6.09, 33.66], [6.36, 1.09, 33.65], [5.25, 8.55, 33.41], [0.34, 3.56, 33.41], [3.88, 5.61, 32.67], [1.7, 0.56, 32.65], [2.81, 8.03, 32.43], [2.78, 3.01, 32.48], [5.16, 2.05, 31.49], [0.37, 7.21, 31.45], [6.18, 4.9, 31.47], [6.45, 9.78, 31.37], [2.76, 6.69, 30.34], [2.73, 1.55, 30.38], [1.58, 9.21, 30.35], [3.98, 4.2, 30.49], [4.15, 9.11, 30.31], [1.44, 3.99, 30.38], [6.44, 8.69, 29.03], [6.08, 3.49, 29.45], [0.29, 1.26, 29.16], [6.1, 6.07, 28.97]], "relaxed_positions_A": [[7.06, 0.9, 6.86], [7.05, 8.89, 7.65], [7.05, 6.54, 7.34], [7.06, 2.34, 8.67], [3.53, 9.71, 9.51], [5.54, 6.06, 9.15], [1.51, 6.06, 9.15], [1.7, 8.53, 9.13], [1.84, 3.85, 8.85], [5.36, 8.53, 9.13], [5.21, 3.85, 8.85], [7.06, 6.34, 10.86], [3.53, 6.12, 10.48], [3.53, 3.75, 10.47], [7.06, 8.76, 10.89], [7.06, 1.15, 10.85], [3.53, 1.41, 10.89], [3.53, 7.4, 12.47], [7.06, 4.83, 12.66], [1.75, 1.3, 12.52], [5.31, 1.3, 12.52], [5.12, 3.66, 12.48], [5.38, 8.84, 12.56], [1.93, 3.66, 12.48], [1.67, 8.83, 12.56], [3.53, 1.34, 14.16], [7.06, 1.16, 14.16], [0.0, 8.73, 14.29], [3.53, 3.74, 14.29], [3.53, 6.15, 14.42], [7.06, 6.33, 14.42], [7.06, 2.5, 16.05], [3.53, 0.0, 16.05], [5.29, 6.24, 16.05], [1.76, 6.24, 16.05], [1.63, 8.64, 16.05], [1.89, 3.84, 16.05], [5.42, 8.64, 16.05], [5.16, 3.84, 16.05], [0.0, 6.33, 17.69], [3.53, 6.15, 17.69], [3.53, 3.74, 17.82], [0.0, 8.73, 17.82], [7.06, 1.16, 17.95], [3.53, 1.34, 17.95], [3.53, 7.49, 19.58], [0.0, 4.99, 19.58], [1.76, 1.25, 19.58], [5.29, 1.25, 19.58], [5.16, 3.65, 19.58], [5.42, 8.83, 19.58], [1.89, 3.65, 19.58], [1.63, 8.83, 19.58], [3.53, 1.34, 21.22], [0.0, 1.16, 21.22], [0.0, 8.73, 21.34], [3.53, 3.74, 21.34], [3.53, 6.15, 21.47], [0.0, 6.33, 21.47], [7.05, 2.49, 23.12], [3.54, 9.89, 23.02], [5.3, 6.25, 23.12], [1.77, 6.26, 23.11], [1.62, 8.64, 23.12], [1.88, 3.85, 23.09], [5.46, 8.64, 23.16], [5.17, 3.84, 23.09], [0.01, 6.33, 24.79], [3.54, 6.17, 24.73], [3.51, 3.76, 24.82], [0.07, 8.7, 25.01], [0.01, 1.15, 25.04], [3.5, 1.34, 24.86], [3.57, 7.69, 26.51], [0.01, 5.06, 26.76], [1.86, 1.17, 26.54], [5.18, 1.19, 26.44], [5.22, 3.59, 26.49], [5.52, 8.89, 26.81], [1.85, 3.63, 26.6], [1.64, 8.85, 26.72], [3.56, 1.38, 28.15], [3.6, 3.8, 28.15], [3.53, 6.19, 28.3], [5.98, 7.82, 44.3], [6.7, 2.82, 44.3], [5.3, 0.45, 44.39], [0.32, 5.44, 44.39], [3.57, 7.07, 43.66], [2.05, 2.07, 43.66], [2.95, 9.61, 43.28], [2.67, 4.62, 43.28], [5.2, 3.88, 42.52], [0.43, 8.88, 42.53], [6.07, 6.49, 42.23], [6.62, 1.5, 42.23], [2.75, 8.21, 41.25], [2.88, 3.22, 41.25], [1.72, 0.8, 41.19], [3.9, 5.79, 41.19], [4.3, 0.76, 41.3], [1.33, 5.75, 41.3], [6.56, 0.16, 40.07], [6.12, 5.15, 40.07], [0.43, 2.85, 40.09], [5.2, 7.84, 40.1], [2.79, 6.86, 39.14], [2.83, 1.87, 39.14], [1.75, 9.33, 38.93], [3.88, 4.34, 38.93], [0.35, 6.37, 38.11], [5.28, 1.39, 38.12], [6.36, 8.84, 37.9], [6.32, 3.85, 37.9], [1.7, 2.92, 36.96], [3.93, 7.91, 36.96], [2.64, 5.58, 36.91], [2.99, 0.59, 36.91], [6.34, 7.43, 35.8], [6.34, 2.45, 35.8], [5.18, 9.93, 35.8], [0.45, 4.94, 35.8], [0.69, 9.93, 35.8], [4.94, 4.94, 35.8], [2.99, 9.29, 34.69], [2.64, 4.3, 34.68], [3.93, 1.97, 34.64], [1.7, 6.96, 34.64], [6.34, 6.08, 33.72], [6.34, 1.08, 33.71], [5.24, 8.52, 33.48], [0.35, 3.54, 33.45], [3.88, 5.59, 32.72], [1.7, 0.55, 32.75], [2.83, 8.02, 32.48], [2.79, 3.0, 32.52], [5.16, 2.03, 31.52], [0.38, 7.18, 31.53], [6.21, 4.89, 31.52], [6.45, 9.75, 31.48], [2.73, 6.65, 30.38], [2.73, 1.5, 30.43], [1.58, 9.18, 30.43], [4.0, 4.18, 30.53], [4.16, 9.08, 30.35], [1.45, 3.98, 30.41], [6.41, 8.68, 29.1], [6.11, 3.48, 29.5], [0.28, 1.21, 29.23], [6.06, 6.08, 29.03]], "largest_force_eV_per_A": 0.018}, "notes_on_the_results": {"warnings": ["ZnAl₂S₄'s bare levels, and so the dipole, are those of its partly filled plane, and may be far from a real surface's. So may the line-up, where the crystals hardly bond."]}, "run_times": ["structure search with the learned potential PET-MAD and D3 (150 atoms): 606 s on 16 vCPUs (AMD EPYC).", "r²SCAN+rVV10 potentials and edges of a bulk crystal in our DFT code (14 atoms): 11 s on 16 vCPUs (Intel Xeon).", "HSE06 band edges of a bulk crystal in our DFT code (14 atoms): 12 s on 16 vCPUs (AMD EPYC).", "r²SCAN+rVV10 relaxation of a slab in our DFT code, 7 runs (66 to 150 atoms): 45 to 496 s each on 16 vCPUs (AMD EPYC, Intel Xeon).", "r²SCAN+rVV10 single point of a slab in our DFT code, 3 runs (150 atoms): 339 to 505 s each on 60 vCPUs (Intel Xeon).", "r²SCAN+rVV10 single point of a slab in our DFT code, 4 runs (66 to 84 atoms): 114 to 243 s each on 16 vCPUs (AMD EPYC, Intel Xeon)."]}